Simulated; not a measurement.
{"material": "P2/c Lu₂WO₆(001) on Pm-3m SrZrO₃(110)", "family": "junctions of semiconductors and insulators", "design": {"substrate": "SrZrO3 Pm-3m", "film": "Lu2WO6", "fit": 1}, "method": "One abrupt interface between two stoichiometric slabs in vacuum, at 0 K, with the film strained to the substrate. Indices are on the axes of each space group's standard setting. Each crystal was relaxed beforehand in r²SCAN+rVV10 in VASP. The learned potential PET-MAD ranked its faces and endings, and with D3 chose the arrangement, and but for magnetic metals and some other magnets set the film's thinning and inner displacements and each slab's far face, which DFT holds as they are. r²SCAN+rVV10 in our DFT code (PAW, 480 eV, dipole correction) relaxed up to 6 Å on each side of the interface, and the same atoms of each slab alone, for up to three pairs of endings. The values are those of the pair with the highest work of separation less the cost of its two cuts, which is the potential's less what the bare slabs gain in DFT. Band edges are those of the unstrained bulk crystals in HSE06, plus any spin–orbit shift from r²SCAN in VASP, lined up by the atoms' potentials in each slab's middle, and followed to the interface along any field there.", "check_against_measurements": {"summary": "The valence offsets were compared with published measurements on 103 pairs, whatever face was measured, and the conduction offsets on 40, many of them derived from measured gaps. They were 0.91 and 0.93 eV off (root mean square). Half of the valence offsets were within 0.38 eV, but 19 missed by over 1 eV, and the worst by 3.9 eV. Sorted afterwards, those with a face that is said to be made neutral by a partly filled plane, or with a warning of a field, did no better than predicting no change, and those with a gap of over 6 eV were about 1.2 eV off. The work and the dipole are unchecked. About a fifth of the library was added after this comparison: most of its magnets, ordered alloys and semimetals, every crystal of over 24 atoms, and those with Pr, Nd or a noble gas.", "properties": {"valence offset": {"bar": "missed, with a mean error in a change of 0.92 eV, against a bar of 0.35 and 1.76 for predicting no change", "least_change_taken_as_resolved": "0.95 eV"}, "conduction offset": {"bar": "missed, with a mean error in a change of 0.70 eV, against a bar of 0.35 and 1.42 for predicting no change", "least_change_taken_as_resolved": "0.95 eV"}}}, "known_limit": "Where our DFT code holds a lanthanide's 4f shell in the core, it uses pslibrary's PAW files with an added f projector. That projector was set by agreement with VASP, so a repeat in VASP isn't wholly independent.", "warnings": ["The 4f electrons of Lu are held in the core, as for a trivalent atom, by pslibrary's PAW files with an added f projector that was set by agreement with VASP.", "Only those faces of Lu₂WO₆ that have small cells were tried, so it may have one of lower energy.", "Nothing tests how far the two crystals would react in time, or whether this interface could be grown. Other faces, endings or oxygen contents can give very different values."], "caution": "Some of these results are doubtful; see the notes after them.", "substrate": {"formula": "SrZrO3", "space_group": "Pm-3m", "lattice_lengths_A": [4.14, 4.14, 4.14], "face": "(110)", "cells_in_the_ending": 1, "outer_planes_before_relaxing": "O, SrZrO at 1.5 Å, O₂ at 2.9 Å (the cut goes through a plane of O₂, and leaves it partly filled, with O)", "on_the_relaxed_bare_face": "each element's outermost atom lies at a depth of 0.0 Å for O, 0.9 Å for Sr and 0.9 Å for Zr", "hse06_gap_eV": 4.85, "r2scan_rvv10_gap_without_spin_orbit_coupling_eV": 3.9, "spin_orbit_coupling_included": true, "bare_ionisation_energy_eV": 7.03, "bare_electron_affinity_eV": 2.18}, "film": {"formula": "Lu2WO6", "space_group": "P2/c", "lattice_lengths_A": [7.454, 5.209, 11.105], "face": "(001)", "cells_in_the_ending": 1, "outer_planes_before_relaxing": "O, LuO at 1.3 Å, WO₂ at 1.7 Å, Lu₂O₂ at 3.1 Å (the cut goes through a plane of LuO₂, and leaves it partly filled, with O)", "on_the_relaxed_bare_face": "each element's outermost atom lies at a depth of 0.0 Å for O, 1.2 Å for Lu and 1.5 Å for W", "note": "The lattice lengths are the unstrained crystal's, and the bare levels the strained film's.", "hse06_gap_eV": 4.74, "r2scan_rvv10_gap_without_spin_orbit_coupling_eV": 3.73, "spin_orbit_coupling_included": true, "bare_ionisation_energy_eV": 7.82, "bare_electron_affinity_eV": 3.08}, "fit": "2 cells of Lu₂WO₆(001) on 3 of SrZrO₃(110), with [100] along [1-11], in 72.7 Å² and 249 atoms; the film is strained by −2.7% and −3.8% in the plane and +3.0% along its normal", "values": {"valence_offset_eV": -0.49, "conduction_offset_eV": -0.6, "work_of_separation_J_per_m2": 2.15, "shortest_distance_across_A": 1.87, "interface_dipole_eV": 0.3, "alignment": "staggered (type II), with the lower conduction edge in Lu₂WO₆ and the higher valence edge in SrZrO₃"}, "standard_errors": {}, "definitions": {"valence_offset_eV": "The film's valence edge less the substrate's.", "conduction_offset_eV": "The film's conduction edge less the substrate's.", "work_of_separation_J_per_m2": "The energy to part the interface into two relaxed slabs, with the film still strained.", "shortest_distance_across_A": "The shortest distance between an atom of the substrate and one of the film.", "interface_dipole_eV": "How far joining raises the film's levels against the substrate's, from where a common vacuum level puts them."}, "search": ["the learned potential PET-MAD, with D3's dispersion, relaxed 64 placings of 2 pairs of endings, and has a work of separation of 2.15 J/m² for this one", "SrZrO₃ ends, before relaxing and in one cell of its face, in O, SrZrO at 1.5 Å, O₂ at 2.9 Å (the cut goes through a plane of O₂, and leaves it partly filled, with O)", "Lu₂WO₆ ends, before relaxing and in one cell of its face, in O, LuO at 1.3 Å, WO₂ at 1.7 Å, Lu₂O₂ at 3.1 Å (the cut goes through a plane of LuO₂, and leaves it partly filled, with O)"], "other_endings": ["in the same DFT with Lu₂WO₆ ending in LuO₂, WO₂ at 0.6 Å, Lu₂O₂ at 2.0 Å, O₂ at 2.4 Å, which ranks 0.11 J/m² behind: valence offset −0.49 eV, conduction offset −0.59 eV, dipole +0.67 eV and work of separation 2.23 J/m², with a bare ionisation energy of 8.19 eV for Lu₂WO₆ and W–O nearest across (its joined cell's furthest atom, of O, moved 2.45 Å; less sure, for a rearranged joined cell, a rearranged bare slab, the start of a reaction or of mixing and a slab that may have changed form)"], "bonding": "shortest distance across 1.87 Å (W–O, the film's atom first); contacts within 1.17 times their covalent radii and 0.7 Å of both atoms' shortest: W–O 1.4 per nm² at 1.87 Å, O–Zr 4.1 per nm² at 2.08–2.50 Å, Lu–O 4.1 per nm² at 2.12–2.16 Å, O–Sr 6.9 per nm² at 2.53–3.01 Å", "structure": {"cell_A": [[4.14, 5.855, 0.0], [-8.28, 5.855, 0.0], [0.0, 0.0, 56.0]], "symbols": "O Sr Zr O O O Sr Zr O O O Sr Zr O O O Sr Zr O O O Sr Zr O O O Sr Zr O O O Sr Zr O O O Sr Zr O O O Sr Zr O O O Sr Zr O O O Sr Zr O O O Sr Zr O O O Sr Zr O O O Sr Zr O O O Sr Zr O O O Sr Zr O O O Sr Zr O O O Sr Zr O O O Sr Zr O O O Sr Zr O O O Sr Zr O O O O Lu O W O O O Lu Lu O O W O O Lu O O O O Lu O W O O O Lu Lu O O W O O Lu O O O O Lu O W O O O Lu Lu O O W O O Lu O O O O Lu O W O O O Lu Lu O O O W O Lu O O O O Lu O W O O O Lu Lu O O W O O Lu O O O O Lu O W O O O Lu Lu O O W O O Lu O O O O Lu O W O O O Lu Lu O O W O O Lu O O O O Lu O W O O O Lu Lu O O O W O Lu O O", "substrate_atoms": 105, "positions_from_the_learned_potential_A": [[-6.21, 4.83, 6.69], [-4.14, 5.97, 7.55], [-2.07, 8.99, 7.6], [-4.14, 8.53, 7.4], [-2.07, 7.02, 8.76], [-2.07, 9.86, 9.36], [-4.14, 8.93, 10.64], [-2.07, 5.89, 10.44], [-4.14, 5.76, 10.48], [-2.07, 10.25, 11.95], [-2.07, 7.32, 11.95], [-4.14, 5.85, 13.42], [-2.07, 8.78, 13.42], [-4.14, 8.78, 13.42], [-2.07, 7.32, 14.88], [-2.07, 10.25, 14.88], [-4.14, 8.78, 16.35], [-2.07, 5.85, 16.35], [-4.14, 5.85, 16.35], [-6.21, 4.39, 17.81], [-2.07, 7.32, 17.81], [-4.14, 5.85, 19.27], [-2.07, 8.78, 19.27], [-4.14, 8.78, 19.27], [-2.07, 7.32, 20.74], [-2.07, 10.25, 20.74], [-4.11, 8.92, 22.18], [-2.04, 5.88, 22.18], [-4.13, 5.76, 22.31], [-2.2, 10.03, 23.37], [-2.05, 7.31, 23.59], [-3.88, 6.31, 24.88], [-1.95, 9.06, 25.1], [-4.17, 8.85, 24.86], [-5.5, 4.94, 25.89], [2.07, 4.83, 6.69], [0.0, 0.12, 7.55], [2.07, 3.13, 7.6], [0.0, 2.68, 7.4], [-6.21, 7.02, 8.76], [2.07, 4.01, 9.36], [-0.0, 3.08, 10.64], [-6.21, 5.89, 10.44], [-4.14, 11.62, 10.48], [2.07, 4.39, 11.95], [-6.21, 7.32, 11.95], [0.0, 0.0, 13.42], [2.07, 2.93, 13.42], [-0.0, 2.93, 13.42], [-6.21, 7.32, 14.88], [2.07, 4.39, 14.88], [-0.0, 2.93, 16.35], [-6.21, 5.85, 16.35], [0.0, 0.0, 16.35], [2.07, 4.39, 17.81], [-6.21, 7.32, 17.81], [0.0, 0.0, 19.27], [2.07, 2.93, 19.27], [-0.0, 2.93, 19.27], [-6.21, 7.32, 20.74], [2.07, 4.39, 20.74], [0.03, 3.03, 22.06], [-6.21, 5.87, 22.23], [-4.16, 11.64, 22.2], [1.76, 4.13, 23.5], [-6.28, 7.11, 23.91], [-4.09, 11.63, 25.09], [-6.2, 8.73, 25.19], [-0.12, 2.51, 25.53], [2.02, 4.79, 26.12], [-2.07, 4.83, 6.69], [0.0, 5.97, 7.55], [-2.07, 3.13, 7.6], [0.0, 8.53, 7.4], [2.07, 7.02, 8.76], [-2.07, 4.01, 9.36], [-4.14, 3.08, 10.64], [2.07, 5.89, 10.44], [0.0, 5.76, 10.48], [-2.07, 4.39, 11.95], [-2.07, 1.46, 11.95], [-0.0, 5.85, 13.42], [-2.07, 2.93, 13.42], [0.0, 8.78, 13.42], [-2.07, 1.46, 14.88], [-2.07, 4.39, 14.88], [-4.14, 2.93, 16.35], [2.07, 5.85, 16.35], [-0.0, 5.85, 16.35], [-2.07, 4.39, 17.81], [-2.07, 1.46, 17.81], [-0.0, 5.85, 19.27], [-2.07, 2.93, 19.27], [-4.14, 2.93, 19.27], [-2.07, 1.46, 20.74], [-2.07, 4.39, 20.74], [-0.19, 8.77, 22.12], [2.05, 5.84, 22.26], [0.01, 5.96, 22.05], [-1.7, 4.3, 23.63], [2.14, 7.0, 23.97], [-0.07, 6.01, 25.07], [-2.14, 3.01, 25.08], [0.03, 8.59, 24.66], [-2.47, 4.36, 26.48], [-5.16, 9.74, 49.31], [-0.49, 4.12, 48.22], [-6.68, 6.06, 47.84], [1.5, 2.29, 47.86], [-4.87, 8.87, 47.87], [-3.11, 9.75, 47.79], [-5.7, 5.45, 46.17], [2.63, 4.08, 46.44], [2.17, 6.17, 45.97], [0.47, 3.17, 46.28], [0.32, 0.62, 46.04], [-3.92, 8.14, 45.89], [-6.79, 6.18, 44.5], [-3.09, 10.27, 44.44], [1.37, 2.32, 44.5], [-4.93, 9.05, 44.24], [-0.91, 3.55, 44.04], [2.74, 5.36, 43.88], [-7.34, 6.35, 42.75], [-3.74, 8.27, 42.56], [0.31, 2.6, 42.45], [2.2, 3.55, 42.2], [2.17, 5.56, 42.12], [-1.54, 1.48, 42.13], [-0.64, 3.56, 40.75], [3.43, 5.13, 40.75], [-6.83, 5.5, 40.55], [-4.98, 8.59, 40.56], [1.09, 1.81, 40.36], [1.21, 6.18, 40.36], [0.26, 2.89, 39.01], [-1.22, 1.84, 38.99], [2.15, 3.51, 38.92], [2.45, 5.61, 38.67], [-4.26, 7.57, 38.57], [-7.76, 5.68, 38.37], [0.58, 2.45, 37.23], [1.21, 6.41, 37.03], [-5.5, 8.38, 36.93], [3.08, 4.63, 36.68], [-3.31, 11.09, 36.59], [-5.96, 6.3, 36.6], [-4.26, 7.81, 35.23], [-0.0, 0.47, 35.23], [-0.36, 2.63, 35.05], [1.93, 5.39, 35.03], [1.8, 3.0, 34.84], [-2.41, 10.42, 34.84], [-5.22, 8.42, 33.47], [-5.65, 6.65, 33.46], [3.03, 4.58, 33.39], [-7.5, 5.53, 33.14], [0.69, 5.72, 33.03], [0.14, 1.78, 32.85], [-5.76, 8.62, 31.72], [-6.33, 4.63, 31.48], [1.93, 4.88, 31.41], [3.83, 5.81, 31.08], [-0.37, 1.95, 31.08], [0.1, 3.73, 31.15], [1.02, 5.89, 29.67], [0.91, 1.57, 29.7], [-5.26, 7.74, 29.29], [-3.44, 10.84, 29.32], [2.68, 4.13, 29.14], [-1.3, 2.65, 29.37], [0.17, 4.46, 27.81], [1.85, 5.34, 27.9], [3.74, 5.95, 27.7], [0.0, 2.24, 27.69], [-2.97, 9.49, 27.29], [-6.23, 7.98, 27.13], [-1.02, 6.81, 49.31], [-4.63, 7.04, 48.22], [-2.54, 3.14, 47.84], [-2.64, 5.22, 47.86], [-0.73, 5.94, 47.87], [1.03, 6.82, 47.79], [-1.56, 2.52, 46.17], [-1.51, 7.01, 46.44], [-1.97, 9.1, 45.97], [-3.67, 6.1, 46.28], [-3.82, 3.55, 46.04], [0.22, 5.22, 45.89], [-2.65, 3.25, 44.5], [1.05, 7.34, 44.44], [-2.77, 5.25, 44.5], [-0.79, 6.13, 44.24], [-5.05, 6.48, 44.04], [-1.4, 8.29, 43.88], [-3.2, 3.42, 42.75], [0.4, 5.35, 42.56], [-3.83, 5.53, 42.45], [-1.94, 6.48, 42.2], [-1.97, 8.49, 42.12], [-5.68, 4.41, 42.13], [-4.78, 6.49, 40.75], [-0.71, 8.06, 40.75], [-2.69, 2.58, 40.55], [-0.84, 5.66, 40.56], [-3.05, 4.74, 40.36], [-2.93, 9.11, 40.36], [-3.88, 5.82, 39.01], [-5.36, 4.76, 38.99], [-1.99, 6.44, 38.92], [-1.69, 8.54, 38.67], [-0.12, 4.65, 38.57], [-3.62, 2.75, 38.37], [-3.56, 5.38, 37.23], [-2.93, 9.34, 37.03], [-1.36, 5.45, 36.93], [-1.06, 7.55, 36.68], [0.83, 8.17, 36.59], [-1.82, 3.37, 36.6], [-0.12, 4.88, 35.23], [-4.14, 3.4, 35.23], [-4.5, 5.56, 35.05], [-2.21, 8.32, 35.03], [-2.34, 5.93, 34.84], [1.73, 7.49, 34.84], [-1.08, 5.5, 33.47], [-1.51, 3.72, 33.46], [-1.11, 7.51, 33.39], [-3.36, 2.61, 33.14], [-3.45, 8.64, 33.03], [-4.0, 4.71, 32.85], [-1.66, 5.67, 31.73], [-2.15, 1.73, 31.5], [-2.29, 7.8, 31.39], [-0.35, 8.72, 31.14], [-4.56, 4.88, 31.07], [-4.15, 6.65, 31.04], [-3.24, 8.71, 29.64], [-3.23, 4.46, 29.71], [-1.05, 4.85, 29.68], [0.77, 7.98, 29.47], [-1.51, 6.91, 29.37], [-5.53, 5.45, 29.27], [-3.84, 6.9, 27.83], [-2.32, 7.95, 27.98], [-0.56, 8.68, 27.95], [-4.26, 4.82, 27.62], [1.47, 7.06, 27.38], [-1.91, 7.25, 26.28]], "relaxed_positions_A": [[-6.21, 4.83, 6.69], [-4.14, 5.97, 7.55], [-2.07, 8.99, 7.6], [-4.14, 8.53, 7.4], [-2.07, 7.02, 8.76], [-2.07, 9.86, 9.36], [-4.14, 8.93, 10.64], [-2.07, 5.89, 10.44], [-4.14, 5.76, 10.48], [-2.07, 10.25, 11.95], [-2.07, 7.32, 11.95], [-4.14, 5.85, 13.42], [-2.07, 8.78, 13.42], [-4.14, 8.78, 13.42], [-2.07, 7.32, 14.88], [-2.07, 10.25, 14.88], [-4.14, 8.78, 16.35], [-2.07, 5.85, 16.35], [-4.14, 5.85, 16.35], [-6.21, 4.39, 17.81], [-2.07, 7.32, 17.81], [-4.14, 5.85, 19.27], [-2.07, 8.78, 19.27], [-4.14, 8.78, 19.27], [-2.07, 7.32, 20.74], [-2.07, 10.25, 20.74], [-4.09, 8.9, 22.18], [-2.04, 5.87, 22.18], [-4.13, 5.78, 22.3], [-2.2, 10.04, 23.37], [-2.06, 7.32, 23.59], [-3.89, 6.32, 24.87], [-1.94, 9.06, 25.1], [-4.17, 8.85, 24.87], [-5.49, 4.94, 25.9], [2.07, 4.83, 6.69], [0.0, 0.12, 7.55], [2.07, 3.13, 7.6], [0.0, 2.68, 7.4], [-6.21, 7.02, 8.76], [2.07, 4.01, 9.36], [-0.0, 3.08, 10.64], [-6.21, 5.89, 10.44], [-4.14, 11.62, 10.48], [2.07, 4.39, 11.95], [-6.21, 7.32, 11.95], [0.0, 0.0, 13.42], [2.07, 2.93, 13.42], [0.0, 2.93, 13.42], [-6.21, 7.32, 14.88], [2.07, 4.39, 14.88], [0.0, 2.93, 16.35], [-6.21, 5.85, 16.35], [0.0, 0.0, 16.35], [2.07, 4.39, 17.81], [-6.21, 7.32, 17.81], [0.0, 0.0, 19.27], [2.07, 2.93, 19.27], [0.0, 2.93, 19.27], [-6.21, 7.32, 20.74], [2.07, 4.39, 20.74], [0.03, 2.99, 22.07], [-6.21, 5.87, 22.22], [-4.16, 11.66, 22.2], [1.74, 4.14, 23.52], [-6.27, 7.12, 23.9], [-4.09, 11.63, 25.09], [-6.2, 8.74, 25.2], [-0.13, 2.49, 25.56], [2.01, 4.79, 26.13], [-2.07, 4.83, 6.69], [0.0, 5.97, 7.55], [-2.07, 3.13, 7.6], [0.0, 8.53, 7.4], [2.07, 7.02, 8.76], [-2.07, 4.01, 9.36], [-4.14, 3.08, 10.64], [2.07, 5.89, 10.44], [0.0, 5.76, 10.48], [-2.07, 4.39, 11.95], [-2.07, 1.46, 11.95], [0.0, 5.85, 13.42], [-2.07, 2.93, 13.42], [0.0, 8.78, 13.42], [-2.07, 1.46, 14.88], [-2.07, 4.39, 14.88], [-4.14, 2.93, 16.35], [2.07, 5.85, 16.35], [0.0, 5.85, 16.35], [-2.07, 4.39, 17.81], [-2.07, 1.46, 17.81], [0.0, 5.85, 19.27], [-2.07, 2.93, 19.27], [-4.14, 2.93, 19.27], [-2.07, 1.46, 20.74], [-2.07, 4.39, 20.74], [-0.17, 8.75, 22.11], [2.05, 5.84, 22.26], [0.01, 5.99, 22.06], [-1.69, 4.3, 23.64], [2.15, 7.01, 23.96], [-0.06, 6.01, 25.06], [-2.13, 3.02, 25.08], [0.04, 8.59, 24.66], [-2.47, 4.37, 26.5], [-5.16, 9.74, 49.26], [-0.49, 4.12, 48.17], [-6.68, 6.06, 47.8], [1.5, 2.29, 47.81], [-4.87, 8.87, 47.82], [-3.1, 9.75, 47.74], [-5.7, 5.45, 46.12], [2.64, 4.08, 46.39], [2.17, 6.17, 45.92], [0.48, 3.17, 46.23], [0.32, 0.62, 46.0], [-3.92, 8.14, 45.84], [-6.79, 6.18, 44.45], [-3.09, 10.26, 44.4], [1.37, 2.32, 44.45], [-4.93, 9.05, 44.19], [-0.9, 3.55, 43.99], [2.74, 5.36, 43.83], [-7.34, 6.35, 42.7], [-3.74, 8.27, 42.51], [0.31, 2.6, 42.4], [2.21, 3.55, 42.15], [2.17, 5.56, 42.07], [-1.53, 1.48, 42.09], [-0.64, 3.56, 40.7], [3.43, 5.13, 40.7], [-6.83, 5.5, 40.5], [-4.97, 8.59, 40.51], [1.1, 1.81, 40.31], [1.21, 6.18, 40.32], [0.27, 2.89, 38.96], [-1.22, 1.83, 38.95], [2.15, 3.51, 38.87], [2.45, 5.61, 38.62], [-4.26, 7.57, 38.52], [-7.76, 5.68, 38.32], [0.58, 2.45, 37.18], [1.21, 6.41, 36.98], [-5.49, 8.37, 36.88], [3.08, 4.62, 36.63], [-3.31, 11.09, 36.54], [-5.96, 6.29, 36.55], [-4.26, 7.81, 35.18], [0.0, 0.47, 35.18], [-0.36, 2.63, 35.0], [1.93, 5.39, 34.99], [1.8, 3.0, 34.79], [-2.41, 10.42, 34.79], [-5.22, 8.42, 33.42], [-5.65, 6.65, 33.41], [3.03, 4.58, 33.34], [-7.5, 5.53, 33.09], [0.69, 5.71, 32.98], [0.14, 1.78, 32.8], [-5.76, 8.61, 31.67], [-6.34, 4.64, 31.45], [1.94, 4.85, 31.37], [3.82, 5.81, 31.06], [-0.37, 1.94, 31.04], [0.11, 3.73, 31.09], [1.02, 5.89, 29.67], [0.93, 1.54, 29.67], [-5.25, 7.74, 29.29], [-3.44, 10.82, 29.32], [2.69, 4.12, 29.17], [-1.3, 2.64, 29.33], [0.18, 4.42, 27.83], [1.86, 5.33, 27.91], [3.73, 5.95, 27.72], [0.03, 2.23, 27.69], [-2.99, 9.51, 27.32], [-6.22, 7.99, 27.14], [-1.02, 6.81, 49.26], [-4.63, 7.04, 48.17], [-2.54, 3.13, 47.8], [-2.64, 5.22, 47.81], [-0.73, 5.94, 47.82], [1.04, 6.82, 47.74], [-1.56, 2.52, 46.12], [-1.5, 7.01, 46.39], [-1.97, 9.1, 45.92], [-3.66, 6.1, 46.23], [-3.82, 3.54, 46.0], [0.22, 5.22, 45.84], [-2.65, 3.25, 44.45], [1.05, 7.34, 44.4], [-2.77, 5.25, 44.45], [-0.79, 6.12, 44.19], [-5.04, 6.47, 43.99], [-1.4, 8.29, 43.83], [-3.2, 3.42, 42.7], [0.4, 5.34, 42.51], [-3.83, 5.52, 42.4], [-1.93, 6.48, 42.15], [-1.97, 8.49, 42.07], [-5.67, 4.41, 42.09], [-4.78, 6.49, 40.7], [-0.71, 8.06, 40.7], [-2.69, 2.57, 40.5], [-0.83, 5.66, 40.51], [-3.04, 4.73, 40.31], [-2.93, 9.11, 40.32], [-3.87, 5.82, 38.96], [-5.36, 4.76, 38.95], [-1.99, 6.44, 38.87], [-1.69, 8.54, 38.62], [-0.12, 4.64, 38.52], [-3.62, 2.75, 38.32], [-3.56, 5.38, 37.18], [-2.93, 9.34, 36.98], [-1.35, 5.45, 36.88], [-1.06, 7.55, 36.63], [0.83, 8.16, 36.54], [-1.82, 3.37, 36.55], [-0.12, 4.88, 35.18], [-4.14, 3.39, 35.18], [-4.5, 5.55, 35.0], [-2.21, 8.32, 34.99], [-2.33, 5.93, 34.79], [1.73, 7.49, 34.79], [-1.08, 5.49, 33.42], [-1.51, 3.72, 33.41], [-1.11, 7.5, 33.34], [-3.36, 2.6, 33.09], [-3.45, 8.64, 32.98], [-4.0, 4.71, 32.8], [-1.65, 5.66, 31.68], [-2.16, 1.75, 31.47], [-2.27, 7.78, 31.36], [-0.36, 8.72, 31.1], [-4.56, 4.87, 31.02], [-4.13, 6.64, 31.0], [-3.24, 8.71, 29.65], [-3.22, 4.44, 29.67], [-1.05, 4.83, 29.64], [0.76, 7.97, 29.44], [-1.5, 6.89, 29.36], [-5.53, 5.44, 29.25], [-3.85, 6.89, 27.83], [-2.32, 7.95, 27.98], [-0.58, 8.7, 27.96], [-4.25, 4.82, 27.62], [1.43, 7.05, 27.39], [-1.9, 7.25, 26.28]], "largest_force_eV_per_A": 0.016}, "notes_on_the_results": {"warnings": ["SrZrO₃'s bare levels, and so the dipole, are those of its partly filled plane, and may be far from a real surface's. So may the line-up, where the crystals hardly bond.", "Lu₂WO₆'s bare levels, and so the dipole, are those of its partly filled plane, and may be far from a real surface's. So may the line-up, where the crystals hardly bond.", "The joined cell has rearranged, moving an atom of O in Lu₂WO₆ by 2.8 Å, and another search could end elsewhere.", "The crystals have begun to react or mix, and the values include that. These atoms have lost at least half of their shortest bonds to their own crystal, and are bonded to the other: 1 O of Lu₂WO₆ (from W to Zr).", "Alone, the slab of Lu₂WO₆ has rearranged, moving an atom of O by 2.8 Å. Its bare levels are that slab's, and the work is measured against it.", "In the joined cell, through much of the slab of Lu₂WO₆, some distances between neighbours have changed by about 0.3 Å beyond any strain, so it may no longer have the structure that is named."]}, "run_times": ["structure search with the learned potential PET-MAD and D3 (249 atoms): 1,425 s on 16 vCPUs (AMD EPYC).", "r²SCAN+rVV10 potentials and edges of a bulk crystal in our DFT code (5 atoms): 4 s on 16 vCPUs (AMD EPYC).", "HSE06 band edges of a bulk crystal in our DFT code (5 atoms): 7 s on 16 vCPUs (AMD EPYC).", "r²SCAN+rVV10 potentials and edges of a bulk crystal in our DFT code (36 atoms): 31 s on 16 vCPUs (AMD EPYC).", "HSE06 band edges of a bulk crystal in our DFT code (36 atoms): 98 s on 60 vCPUs (AMD EPYC).", "r²SCAN+rVV10 relaxation of a slab in our DFT code, 5 runs (144 to 249 atoms): 325 to 7,285 s each on 16 vCPUs (AMD EPYC, Intel Xeon).", "r²SCAN+rVV10 single point of a slab in our DFT code, 4 runs (144 to 249 atoms): 399 to 2,472 s each on 16 vCPUs (AMD EPYC, Intel Xeon).", "r²SCAN+rVV10 relaxation of a slab in our DFT code (105 atoms): 84 s on 16 vCPUs (Intel Xeon).", "r²SCAN+rVV10 single point of a slab in our DFT code (105 atoms): 59 s on 16 vCPUs (Intel Xeon)."]}